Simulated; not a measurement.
{"series": "Adsorption of ZnEt2 on bare Al₂O₃", "what_changes": "its form and face", "about": "These values are gathered from the members' own records, and the series may have further members that aren't given here. A pair of members is compared in the methods that have both. The methods disagree on it if two put it in opposite orders, each by more than any stated margin, and it's otherwise too close to tell if one is within that margin. Signs are counted likewise. A percentage is null where the mean size is within the margin. Agreement between methods doesn't show that they're right.", "quantities": [{"quantity": "adsorption energy, in eV", "methods_and_checks": ["Plane-wave PAW DFT, with one adsorbate in a periodic slab's cell. A learned potential proposed the poses, r²SCAN+rVV10 relaxed the best, and the other functionals took its lowest structure, which they relaxed again on metals and left as it was elsewhere, so another form may be lower in them. Each value is for the lowest structure found in which the adsorbate stays whole, counted from the clean slab and the free adsorbate, and is negative for binding. A member that reacted in every start, or in effect in its lowest structure, is missing. Reactions weren't searched for and no barrier was calculated, so a member with no remark on a lower product may be only metastable too. Members can also differ in their cell, as each one's coverage shows, and unlike surfaces in their slab's thickness and in how fully they're ended."], "members": [{"member": "bare α-Al₂O₃(0001)", "note": "0.7 per nm²; Zn bonded to the surface's O at 1.95 Å; the search also met a lower product of a reaction, at -2.63 eV in r²SCAN+rVV10; its class is unchecked against measurements", "r²SCAN+rVV10": -2.2, "rev-vdW-DF2": -1.74, "RPBE-D3": -1.83, "HSE06-D3": -2.33, "ωB97M-V": -2.17}, {"member": "bare α-Al₂O₃(1-102)", "note": "0.8 per nm²; Zn bonded to the surface's Al at 2.53 Å; its class is unchecked against measurements", "r²SCAN+rVV10": -1.69, "rev-vdW-DF2": -1.25, "RPBE-D3": -1.28, "HSE06-D3": -1.79, "ωB97M-V": -1.72}, {"member": "bare amorphous Al₂O₃", "note": "0.9 per nm²; C bonded to the surface's Al at 2.09 Å, with 1 Al–O bond of the slab opened; the search also met a lower product of a reaction, at -1.95 eV in r²SCAN+rVV10; its class is unchecked against measurements. ", "r²SCAN+rVV10": -1.48, "rev-vdW-DF2": -1.16, "RPBE-D3": -1.2, "HSE06-D3": -1.52, "ωB97M-V": -1.48}], "agreement": {"margin": 0.05, "all methods": {"on_each_member's_sign": {"agree": 3, "disagree": 0}, "on_each_pair's_order": {"agree": 3, "disagree": 0}}, "rev-vdW-DF2 against r²SCAN+rVV10": {"on_each_member's_sign": {"agree": 3, "disagree": 0}, "on_each_pair's_order": {"agree": 3, "disagree": 0}, "mean_difference": 0.407, "mean_absolute_difference_as_percent_of_the_mean_size": 22.7, "mean_absolute_difference_in_changes_between_members_as_percent_of_their_mean_size": 19.4}, "RPBE-D3 against r²SCAN+rVV10": {"on_each_member's_sign": {"agree": 3, "disagree": 0}, "on_each_pair's_order": {"agree": 3, "disagree": 0}, "mean_difference": 0.353, "mean_absolute_difference_as_percent_of_the_mean_size": 19.7, "mean_absolute_difference_in_changes_between_members_as_percent_of_their_mean_size": 18.1}, "HSE06-D3 against r²SCAN+rVV10": {"on_each_member's_sign": {"agree": 3, "disagree": 0}, "on_each_pair's_order": {"agree": 3, "disagree": 0}, "mean_difference": -0.09, "mean_absolute_difference_as_percent_of_the_mean_size": 5.0, "mean_absolute_difference_in_changes_between_members_as_percent_of_their_mean_size": 12.5}, "ωB97M-V against r²SCAN+rVV10": {"on_each_member's_sign": {"agree": 3, "disagree": 0}, "on_each_pair's_order": {"agree": 3, "disagree": 0}, "mean_difference": 0.0, "mean_absolute_difference_as_percent_of_the_mean_size": 1.1, "mean_absolute_difference_in_changes_between_members_as_percent_of_their_mean_size": 8.3}}}]}